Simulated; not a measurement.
{"material": "P-3m1 La₂O₂S(01-11) on R-3m RbDyS₂(10-11)", "family": "junctions of semiconductors and insulators", "design": {"substrate": "RbDyS2", "film": "La2O2S", "fit": 1}, "method": "One abrupt interface between two stoichiometric slabs in vacuum, at 0 K, with the film strained to the substrate. Indices are on the axes of each space group's standard setting. Each crystal was relaxed beforehand in r²SCAN+rVV10 in VASP. The learned potential PET-MAD ranked its faces and endings, and with D3 chose the arrangement, and but for magnetic metals and some other magnets set the film's thinning and inner displacements and each slab's far face, which DFT holds as they are. r²SCAN+rVV10 in our DFT code (PAW, 480 eV, dipole correction) relaxed up to 6 Å on each side of the interface, and the same atoms of each slab alone, for up to three pairs of endings. The values are those of the pair with the highest work of separation less the cost of its two cuts, which is the potential's less what the bare slabs gain in DFT. Band edges are those of the unstrained bulk crystals in HSE06, plus any spin–orbit shift from r²SCAN in VASP, lined up by the atoms' potentials in each slab's middle, and followed to the interface along any field there.", "check_against_measurements": {"summary": "The valence offsets were compared with published measurements on 103 pairs, whatever face was measured, and the conduction offsets on 40, many of them derived from measured gaps. They were 0.91 and 0.93 eV off (root mean square). Half of the valence offsets were within 0.38 eV, but 19 missed by over 1 eV, and the worst by 3.9 eV. Sorted afterwards, those with a face that is said to be made neutral by a partly filled plane, or with a warning of a field, did no better than predicting no change, and those with a gap of over 6 eV were about 1.2 eV off. The work and the dipole are unchecked. About a fifth of the library was added after this comparison: most of its magnets, ordered alloys and semimetals, every crystal of over 24 atoms, and those with Pr, Nd or a noble gas.", "properties": {"valence offset": {"bar": "missed, with a mean error in a change of 0.92 eV, against a bar of 0.35 and 1.76 for predicting no change", "least_change_taken_as_resolved": "0.95 eV"}, "conduction offset": {"bar": "missed, with a mean error in a change of 0.70 eV, against a bar of 0.35 and 1.42 for predicting no change", "least_change_taken_as_resolved": "0.95 eV"}}}, "known_limit": "Where our DFT code holds a lanthanide's 4f shell in the core, it uses pslibrary's PAW files with an added f projector. That projector was set by agreement with VASP, so a repeat in VASP isn't wholly independent.", "warnings": ["The 4f electrons of Dy are held in the core, as for a trivalent atom, by pslibrary's PAW files with an added f projector that was set by agreement with VASP.", "Nothing tests how far the two crystals would react in time, or whether this interface could be grown. Other faces, endings or oxygen contents can give very different values."], "caution": "Some of these results are doubtful; see the notes after them.", "substrate": {"formula": "RbDyS2", "space_group": "R-3m", "lattice_lengths_A": [4.041, 4.041, 22.827], "face": "(10-11)", "cells_in_the_ending": 2, "outer_planes_before_relaxing": "Rb, S₂ at 0.8 Å, Dy₂ at 1.7 Å, S₂ at 2.7 Å", "on_the_relaxed_bare_face": "each element's outermost atom lies at a depth of 0.0 Å for Rb, 1.0 Å for S and 2.1 Å for Dy", "hse06_gap_eV": 3.14, "r2scan_rvv10_gap_without_spin_orbit_coupling_eV": 2.6, "spin_orbit_coupling_included": true, "bare_ionisation_energy_eV": 4.78, "bare_electron_affinity_eV": 1.64}, "film": {"formula": "La2O2S", "space_group": "P-3m1", "lattice_lengths_A": [4.042, 4.042, 6.931], "face": "(01-11)", "cells_in_the_ending": 1, "outer_planes_before_relaxing": "O, LaS at 0.8 Å, La at 1.1 Å, O at 1.8 Å", "on_the_relaxed_bare_face": "each element's outermost atom lies at a depth of 0.0 Å for O, 0.6 Å for La and 0.6 Å for S", "note": "The lattice lengths are the unstrained crystal's, and the bare levels the strained film's.", "hse06_gap_eV": 4.08, "r2scan_rvv10_gap_without_spin_orbit_coupling_eV": 3.34, "spin_orbit_coupling_included": true, "bare_ionisation_energy_eV": 5.67, "bare_electron_affinity_eV": 1.59}, "fit": "2 cells of La₂O₂S(01-11) on 2 of RbDyS₂(10-11), with [11-2-3] along [01-1-1], in 62.2 Å² and 108 atoms; the film is strained by +0.0% and −0.9% in the plane and +0.5% along its normal", "values": {"valence_offset_eV": -0.42, "conduction_offset_eV": 0.53, "work_of_separation_J_per_m2": 0.93, "shortest_distance_across_A": 2.24, "interface_dipole_eV": 0.48, "alignment": "straddling (type I), with the lower conduction edge in RbDyS₂ and the higher valence edge in RbDyS₂"}, "standard_errors": {}, "definitions": {"valence_offset_eV": "The film's valence edge less the substrate's.", "conduction_offset_eV": "The film's conduction edge less the substrate's.", "work_of_separation_J_per_m2": "The energy to part the interface into two relaxed slabs, with the film still strained.", "shortest_distance_across_A": "The shortest distance between an atom of the substrate and one of the film.", "interface_dipole_eV": "How far joining raises the film's levels against the substrate's, from where a common vacuum level puts them."}, "search": ["the learned potential PET-MAD, with D3's dispersion, relaxed 32 placings, and has a work of separation of 0.93 J/m² for this one", "RbDyS₂(10-11) is made neutral by a partly filled outer plane, and ends, before relaxing and in 2 cells of its face, in Rb, S₂ at 0.8 Å, Dy₂ at 1.7 Å, S₂ at 2.7 Å", "La₂O₂S ends, before relaxing and in one cell of its face, in O, LaS at 0.8 Å, La at 1.1 Å, O at 1.8 Å", "the potential has no spin, and was given Y in place of Dy"], "other_endings": [], "bonding": "shortest distance across 2.24 Å (O–Dy, the film's atom first); contacts within 1.17 times their covalent radii and 0.7 Å of both atoms' shortest: O–Dy 3.2 per nm² at 2.24 Å, La–S 6.4 per nm² at 3.11–3.25 Å, S–Rb 3.2 per nm² at 3.20–3.21 Å, La–Rb 3.2 per nm² at 3.37–3.38 Å", "structure": {"cell_A": [[-2.021, 7.698, 0.0], [-8.083, 0.0, 0.0], [0.0, 0.0, 53.76]], "symbols": "Rb S S Dy Dy S S Rb Rb S S Dy Dy S S Rb Rb S S Dy Dy S S Rb Rb S S Dy Dy S S Rb Rb S S Dy Dy S S Rb Rb S S Dy Dy S S Rb O La S La O O La S La O O La S La O O La S La O O La S La O O La S La O O La S La O O La S La O O La S La O O La S La O O La S La O O La S La O", "substrate_atoms": 48, "positions_from_the_learned_potential_A": [[-6.09, 4.83, 7.46], [-4.07, 7.06, 8.49], [-8.05, 7.11, 8.46], [-8.1, 0.69, 9.56], [-4.03, 0.75, 9.6], [-6.08, 2.53, 10.28], [-2.0, 2.47, 10.34], [-3.99, 4.96, 11.02], [-8.13, 4.97, 11.0], [-2.01, 7.47, 12.04], [-6.07, 7.47, 12.05], [-6.06, 1.49, 12.89], [-2.02, 1.47, 12.9], [-4.04, 3.09, 13.83], [-8.08, 3.09, 13.83], [-2.02, 5.58, 14.63], [-6.06, 5.58, 14.63], [-6.06, 0.36, 15.43], [-2.02, 0.36, 15.43], [-4.04, 1.99, 16.36], [-8.08, 1.99, 16.36], [-2.02, 3.62, 17.29], [-6.06, 3.62, 17.29], [-8.08, 6.11, 18.09], [-4.04, 6.11, 18.09], [-4.04, 0.89, 18.89], [-8.08, 0.89, 18.89], [-2.02, 2.52, 19.82], [-6.06, 2.52, 19.82], [-8.08, 4.15, 20.75], [-4.04, 4.15, 20.75], [-6.06, 6.64, 21.55], [-2.02, 6.64, 21.55], [-2.02, 1.42, 22.35], [-6.06, 1.42, 22.35], [-8.08, 3.05, 23.3], [-4.05, 3.09, 23.26], [-6.08, 4.71, 24.22], [-2.01, 4.66, 24.18], [-3.91, 7.14, 24.99], [-8.21, 7.15, 24.98], [-8.08, 1.88, 25.96], [-4.05, 1.99, 25.74], [-6.07, 3.55, 26.79], [-2.02, 3.56, 26.77], [-4.02, 5.15, 27.62], [-8.11, 5.16, 27.62], [-6.07, 7.41, 27.57], [-8.09, 4.11, 46.3], [-2.02, 5.19, 45.76], [-8.09, 7.52, 45.72], [-8.09, 2.03, 45.34], [-2.03, 3.07, 44.59], [-2.03, 5.7, 43.42], [-8.09, 6.79, 42.68], [-8.09, 1.33, 42.47], [-2.03, 3.58, 42.29], [-8.09, 4.65, 41.58], [-8.09, 7.27, 40.29], [-8.09, 0.66, 39.53], [-2.03, 2.9, 39.36], [-8.09, 5.13, 39.2], [-2.03, 6.22, 38.44], [-8.09, 1.14, 37.15], [-2.03, 2.22, 36.39], [-8.09, 4.46, 36.22], [-2.03, 6.7, 36.06], [-2.03, 0.09, 35.3], [-2.01, 2.7, 34.04], [-8.1, 3.77, 33.26], [-2.02, 6.0, 33.04], [-2.02, 0.55, 32.93], [-8.09, 1.65, 32.16], [-8.1, 4.2, 30.87], [-2.01, 5.33, 30.01], [-4.07, 7.6, 30.06], [-8.1, 2.06, 29.78], [-2.04, 3.04, 28.96], [-4.05, 4.11, 46.3], [-6.06, 5.19, 45.76], [-4.05, 7.52, 45.72], [-4.05, 2.03, 45.34], [-6.07, 3.07, 44.59], [-6.07, 5.7, 43.42], [-4.05, 6.79, 42.68], [-4.05, 1.33, 42.47], [-6.07, 3.58, 42.29], [-4.05, 4.65, 41.58], [-4.05, 7.27, 40.29], [-4.05, 0.66, 39.53], [-6.07, 2.9, 39.36], [-4.05, 5.13, 39.2], [-6.07, 6.22, 38.44], [-4.05, 1.14, 37.15], [-6.07, 2.22, 36.39], [-4.05, 4.46, 36.22], [-6.07, 6.7, 36.06], [-6.07, 0.09, 35.3], [-6.08, 2.7, 34.03], [-4.04, 3.79, 33.31], [-6.08, 6.0, 33.06], [-6.08, 0.56, 32.93], [-4.04, 1.67, 32.23], [-4.04, 4.24, 30.93], [-6.08, 5.24, 30.16], [-8.07, 7.59, 30.06], [-4.04, 2.15, 29.92], [-6.05, 3.04, 28.98]], "relaxed_positions_A": [[-6.09, 4.83, 7.46], [-4.07, 7.06, 8.49], [-8.05, 7.11, 8.46], [-8.1, 0.69, 9.56], [-4.03, 0.75, 9.6], [-6.08, 2.53, 10.28], [-2.0, 2.47, 10.34], [-3.99, 4.96, 11.02], [-8.13, 4.97, 11.0], [-2.01, 7.47, 12.04], [-6.07, 7.47, 12.05], [-6.06, 1.49, 12.89], [-2.02, 1.47, 12.9], [-4.04, 3.09, 13.83], [-8.08, 3.09, 13.83], [-2.02, 5.58, 14.63], [-6.06, 5.58, 14.63], [-6.06, 0.36, 15.43], [-2.02, 0.36, 15.43], [-4.04, 1.99, 16.36], [-8.08, 1.99, 16.36], [-2.02, 3.62, 17.29], [-6.06, 3.62, 17.29], [-8.08, 6.11, 18.09], [-4.04, 6.11, 18.09], [-4.04, 0.89, 18.89], [-8.08, 0.89, 18.89], [-2.02, 2.52, 19.82], [-6.06, 2.52, 19.82], [-8.08, 4.15, 20.75], [-4.04, 4.15, 20.75], [-6.06, 6.64, 21.55], [-2.02, 6.64, 21.55], [-2.02, 1.42, 22.35], [-6.06, 1.42, 22.35], [-8.08, 3.05, 23.29], [-4.05, 3.08, 23.25], [-6.08, 4.71, 24.21], [-2.01, 4.66, 24.17], [-3.91, 7.14, 24.97], [-8.21, 7.15, 24.97], [-8.08, 1.89, 25.95], [-4.05, 2.0, 25.74], [-6.07, 3.55, 26.78], [-2.02, 3.57, 26.76], [-4.03, 5.16, 27.62], [-8.1, 5.16, 27.61], [-6.06, 7.42, 27.56], [-8.09, 4.06, 46.34], [-2.02, 5.14, 45.8], [-8.09, 7.47, 45.76], [-8.09, 1.98, 45.38], [-2.03, 3.02, 44.62], [-2.03, 5.65, 43.46], [-8.09, 6.74, 42.72], [-8.09, 1.28, 42.51], [-2.03, 3.53, 42.32], [-8.09, 4.6, 41.61], [-8.09, 7.23, 40.32], [-8.09, 0.61, 39.56], [-2.03, 2.85, 39.4], [-8.09, 5.09, 39.23], [-2.03, 6.17, 38.47], [-8.09, 1.09, 37.18], [-2.03, 2.18, 36.42], [-8.09, 4.41, 36.26], [-2.03, 6.65, 36.09], [-2.03, 0.04, 35.33], [-2.02, 2.67, 34.06], [-8.1, 3.76, 33.27], [-2.02, 5.99, 33.05], [-2.02, 0.53, 32.94], [-8.09, 1.64, 32.16], [-8.1, 4.2, 30.87], [-2.01, 5.35, 30.0], [-4.07, 7.59, 30.06], [-8.1, 2.07, 29.77], [-2.04, 3.04, 28.93], [-4.05, 4.06, 46.34], [-6.06, 5.14, 45.8], [-4.05, 7.47, 45.76], [-4.05, 1.98, 45.38], [-6.07, 3.02, 44.62], [-6.07, 5.65, 43.46], [-4.05, 6.74, 42.72], [-4.05, 1.28, 42.51], [-6.07, 3.53, 42.32], [-4.05, 4.6, 41.61], [-4.05, 7.23, 40.32], [-4.05, 0.61, 39.56], [-6.07, 2.85, 39.4], [-4.05, 5.09, 39.23], [-6.07, 6.17, 38.47], [-4.05, 1.09, 37.18], [-6.07, 2.18, 36.42], [-4.05, 4.41, 36.26], [-6.07, 6.65, 36.09], [-6.07, 0.04, 35.33], [-6.08, 2.68, 34.05], [-4.04, 3.78, 33.31], [-6.07, 5.98, 33.07], [-6.08, 0.54, 32.94], [-4.04, 1.66, 32.22], [-4.04, 4.23, 30.93], [-6.09, 5.25, 30.14], [-8.07, 7.6, 30.06], [-4.03, 2.16, 29.91], [-6.05, 3.04, 28.96]], "largest_force_eV_per_A": 0.046}, "notes_on_the_results": {"warnings": ["RbDyS₂'s bare levels, and so the dipole, are those of its partly filled plane, and may be far from a real surface's. So may the line-up, where the crystals hardly bond."]}, "run_times": ["structure search with the learned potential PET-MAD and D3 (108 atoms): 124 s on 16 vCPUs (AMD EPYC).", "r²SCAN+rVV10 potentials and edges of a bulk crystal in our DFT code, 2 runs (4 to 5 atoms): 4 to 5 s each on 16 vCPUs (AMD EPYC).", "HSE06 band edges of a bulk crystal in our DFT code (4 atoms): 16 s on 16 vCPUs (AMD EPYC).", "HSE06 band edges of a bulk crystal in our DFT code (5 atoms): 8 s on 16 vCPUs (AMD EPYC).", "r²SCAN+rVV10 relaxation of a slab in our DFT code, 3 runs (48 to 108 atoms): 51 to 125 s each on 16 vCPUs (Intel Xeon).", "r²SCAN+rVV10 single point of a slab in our DFT code, 3 runs (48 to 108 atoms): 66 to 204 s each on 16 vCPUs (Intel Xeon)."]}